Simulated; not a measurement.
{"material": "P4₂/mnm Ti₂N(210) on P2₁/c La₂Si₂O₇(001)", "family": "metals on semiconductors and insulators", "design": {"substrate": "La2Si2O7", "film": "Ti2N", "fit": 1}, "method": "One abrupt interface between two stoichiometric slabs in vacuum, at 0 K, with the film strained to the substrate. Indices are on the axes of each space group's standard setting. Each crystal was relaxed beforehand in r²SCAN+rVV10 in VASP. The learned potential PET-MAD ranked its faces and endings, and with D3 chose the arrangement, and but for magnetic metals and some other magnets set the film's thinning and inner displacements and each slab's far face, which DFT holds as they are. r²SCAN+rVV10 in our DFT code (PAW, 480 eV, dipole correction) relaxed up to 6 Å on each side of the interface, and the same atoms of each slab alone, for up to three pairs of endings. The values are those of the pair with the highest work of separation less the cost of its two cuts, which is the potential's less what the bare slabs gain in DFT. Band edges are those of the unstrained bulk crystals in HSE06, plus any spin–orbit shift from r²SCAN in VASP, lined up by the atoms' potentials in each slab's middle, and followed to the interface along any field there.", "check_against_measurements": {"summary": "The barriers were compared with published measurements on 249 pairs, whatever face was measured and with a pair's two barriers related by its measured gap, and were 0.45 eV off for electrons and 0.53 for holes (root mean square), with the largest misses on wide gaps. Their differences between two substrates under one metal beat predicting none, though for electrons only narrowly without the gaps of over 5 eV, but those between two metals on one substrate didn't: they were 0.44 eV off against 0.38, though 70% of those measured at 0.2 eV or more had the right sign. The works were compared with those of 62 pairs, mostly from liquid drops on ceramics or glass and then raised by 28% (the median by which the solid metals' calculated surface energies exceed their liquids' measured surface tensions), and were 0.76 J/m² too high on average, most of all on nitrides, SiC and diamond, and their differences were worse than predicting none (1.04 against 0.54 J/m²). The dipole is unchecked. Where two metals' barriers were calculated to differ by 0.65 eV or more, the measured difference was typically a third of that, so a ranking of metals is the calculation's, and may not hold in real contacts. The 25 electron barriers that were calculated at 0.6 eV or less, with 1.5 eV or more for holes, were 0.5 eV too low on average. About a fifth of the library was added after this comparison: most of its magnets, ordered alloys and semimetals, every crystal of over 24 atoms, and those with Pr, Nd or a noble gas. Eleven electron barriers with those metals, seven of them Cr's, were then 0.77 eV off, or 0.43 without Cr on BN, which was 2.2 eV too low. Three more were stopped unfinished.", "properties": {"electron barrier": {"bar": "missed, with an error in a change of substrate of 0.63 eV, against a bar of 0.40 and 1.31 for predicting no change", "least_change_taken_as_resolved": "0.65 eV"}, "hole barrier": {"bar": "missed, with an error in a change of substrate of 0.80 eV, against a bar of 0.40 and 1.71 for predicting no change", "least_change_taken_as_resolved": "0.8 eV"}}, "failed": {"a barrier's change between two metals on one substrate": "an error of 0.44 eV, against a bar of 0.40 and 0.38 for predicting no change", "work of separation": "an error in a change of 1.04 J/m², against a bar of 0.45 and 0.54 for predicting no change"}}, "known_limit": "Against measurements of liquid metals on crystals with a gap, this method's works of separation did worse than predicting no change. They are those of ideal, clean faces, and can be many times the measured ones, above all on diamond, SiC and nitrides.", "warnings": ["Only those faces of La₂Si₂O₇ that have small cells were tried, so it may have one of lower energy.", "Nothing tests how far the two crystals would react in time, or whether this interface could be grown. Other faces, endings or oxygen contents can give very different values."], "caution": "Some of these results are doubtful; see the notes after them.", "substrate": {"formula": "La2Si2O7", "space_group": "P2_1/c", "lattice_lengths_A": [5.424, 8.746, 14.177], "face": "(001)", "cells_in_the_ending": 1, "outer_planes_before_relaxing": "LaO₂, SiO at 0.9 Å, LaO₂ at 2.1 Å, O₂ at 2.4 Å", "on_the_relaxed_bare_face": "each element's outermost atom lies at a depth of 0.0 Å for O, 0.7 Å for La and 0.7 Å for Si", "hse06_gap_eV": 6.95, "r2scan_rvv10_gap_without_spin_orbit_coupling_eV": 5.57, "spin_orbit_coupling_included": true, "bare_ionisation_energy_eV": 8.0, "bare_electron_affinity_eV": 1.05}, "film": {"formula": "Ti2N", "space_group": "P4_2/mnm", "lattice_lengths_A": [4.933, 4.933, 3.024], "face": "(210)", "cells_in_the_ending": 1, "outer_planes_before_relaxing": "Ti₂, TiN at 0.6 Å, Ti at 0.9 Å, N at 1.6 Å", "on_the_relaxed_bare_face": "each element's outermost atom lies at a depth of 0.0 Å for Ti and 0.0 Å for N", "note": "The lattice lengths are the unstrained crystal's, and the bare levels the strained film's.", "bare_work_function_eV": 4.3}, "fit": "3 cells of Ti₂N(210) on 2 of La₂Si₂O₇(001), with [001] along [010], in 94.9 Å² and 240 atoms; the film is strained by −1.7% and −3.6% in the plane and +2.3% along its normal", "values": {"electron_barrier_eV": 2.07, "hole_barrier_eV": 4.88, "work_of_separation_J_per_m2": 1.6, "shortest_distance_across_A": 2.05, "interface_dipole_eV": 1.17}, "standard_errors": {"work_of_separation_J_per_m2": 0.13, "electron_barrier_eV": 0.09, "hole_barrier_eV": 0.09, "interface_dipole_eV": 0.21, "shortest_distance_across_A": 0.02}, "definitions": {"electron_barrier_eV": "The substrate's conduction edge less the Fermi level.", "hole_barrier_eV": "The Fermi level less the substrate's valence edge.", "work_of_separation_J_per_m2": "The energy to part the interface into two relaxed slabs, with the film still strained.", "shortest_distance_across_A": "The shortest distance between an atom of the substrate and one of the film.", "interface_dipole_eV": "How far joining raises the film's levels against the substrate's, from where a common vacuum level puts them.", "standard_errors": "Rough allowances for tied endings, a field in a slab, charge in r²SCAN's bands or a semimetal's gap on the k-mesh. They aren't statistical, and leave out the method's own error."}, "search": ["the learned potential PET-MAD, with D3's dispersion, relaxed 64 placings of 4 pairs of endings, and has a work of separation of 1.61 J/m² for this one", "La₂Si₂O₇ ends, before relaxing and in one cell of its face, in LaO₂, SiO at 0.9 Å, LaO₂ at 2.1 Å, O₂ at 2.4 Å", "Ti₂N ends, before relaxing and in one cell of its face, in Ti₂, TiN at 0.6 Å, Ti at 0.9 Å, N at 1.6 Å"], "other_endings": ["in the same DFT with Ti₂N ending in N, Ti₂ at 0.8 Å, TiN at 1.2 Å, Ti at 1.6 Å, which ranks 0.29 J/m² behind: electron barrier 2.25 eV, hole barrier 4.70 eV, dipole +0.75 eV and work of separation 1.35 J/m², with a bare work function of 4.05 eV for Ti₂N and Ti–O nearest across (its joined cell's furthest atom, of O, moved 1.42 Å; less sure, for a rearranged joined cell and a rearranged bare slab)", "in the same DFT with La₂Si₂O₇ ending in LaO, O at 0.4 Å, SiO at 1.2 Å, LaO₂ at 2.4 Å, which ranks 0.49 J/m² behind: electron barrier 2.27 eV, hole barrier 4.68 eV, dipole +0.88 eV and work of separation 1.26 J/m², with a bare ionisation energy of 8.10 eV for La₂Si₂O₇ and Ti–O nearest across (its joined cell's furthest atom, of La, moved 1.71 Å; less sure, for a rearranged joined cell and a rearranged bare slab)", "another pair of endings ties with the first, in this ranking or in the potential's alone, so its values could have come first"], "bonding": "shortest distance across 2.05 Å (Ti–O, the film's atom first); contacts within 1.17 times their covalent radii and 0.7 Å of both atoms' shortest: Ti–O 9.5 per nm² at 2.05–2.55 Å, N–La 1.1 per nm² at 2.50 Å, Ti–Si 2.1 per nm² at 2.70 Å, Ti–La 2.1 per nm² at 3.12–3.73 Å", "structure": {"cell_A": [[0.0, 8.746, 0.0], [-10.849, 0.0, 0.0], [0.0, 0.0, 48.0]], "symbols": "O O La Si O O La O O O Si Si O O O La O O Si La O O O O La Si O O La O O O Si Si O O O La O O Si La O O O O La Si O O La O O O Si Si O O O La O O Si La O O O O La Si O O La O O O Si Si O O O La O O Si La O O O O La Si O O La O O O Si Si O O O La O O Si La O O O O La Si O O La O O O Si Si O O O La O O Si La O O N Ti Ti N Ti Ti N Ti Ti N Ti Ti N Ti Ti N Ti Ti N Ti Ti N Ti Ti N Ti Ti N Ti Ti N Ti Ti N Ti Ti N Ti Ti N Ti Ti N Ti Ti N Ti Ti N Ti Ti N Ti Ti N Ti Ti N Ti Ti N Ti Ti N Ti Ti N Ti Ti N Ti Ti N Ti Ti N Ti Ti N Ti Ti N Ti Ti N Ti Ti N Ti Ti N Ti Ti N Ti Ti N Ti Ti N Ti Ti N Ti Ti N Ti Ti", "substrate_atoms": 132, "positions_from_the_learned_potential_A": [[-4.88, 3.92, 7.81], [-1.93, 3.25, 7.18], [-3.74, 2.15, 7.72], [-1.02, 4.22, 8.12], [-1.37, 5.78, 8.16], [-4.18, 6.98, 9.33], [-1.11, 7.54, 9.42], [-5.33, 1.23, 9.39], [-1.27, 3.62, 9.67], [-2.48, 1.24, 9.63], [-1.14, 2.06, 10.09], [-3.95, 6.64, 10.87], [-2.57, 7.35, 11.38], [-4.01, 5.08, 11.34], [-5.2, 7.45, 11.6], [-3.96, 0.93, 11.64], [-0.9, 1.91, 11.68], [-3.46, 2.87, 12.77], [-3.85, 4.43, 12.84], [-1.22, 7.08, 13.52], [-2.62, 5.11, 13.65], [-5.21, 4.67, 13.72], [-2.7, 0.29, 13.81], [-5.29, 0.74, 13.88], [-1.26, 2.7, 14.01], [-4.05, 0.06, 14.69], [-4.44, 7.25, 14.76], [-1.64, 6.43, 15.82], [-3.93, 5.32, 15.88], [-2.65, 3.1, 16.01], [-3.88, 0.69, 16.19], [-5.24, 3.02, 16.27], [-3.88, 2.23, 16.69], [-1.36, 6.52, 17.4], [-5.42, 5.73, 17.83], [-1.35, 8.06, 17.91], [-2.58, 5.65, 18.08], [-1.31, 3.43, 18.22], [-3.59, 2.32, 18.28], [-0.79, 1.5, 19.34], [-1.18, 8.68, 19.4], [-3.98, 6.04, 20.09], [-5.38, 8.01, 20.22], [-2.54, 8.45, 20.28], [-0.03, 4.08, 20.38], [-2.62, 3.64, 20.45], [-4.01, 1.67, 20.57], [-1.39, 4.31, 21.26], [-1.8, 5.86, 21.32], [-4.26, 6.84, 22.46], [-1.3, 7.82, 22.36], [-5.43, 1.29, 22.51], [-1.23, 3.68, 22.75], [-2.6, 1.37, 22.78], [-1.23, 2.12, 23.22], [-4.05, 6.86, 24.05], [-2.67, 7.62, 24.47], [-4.14, 5.33, 24.63], [-5.22, 7.81, 24.68], [-3.79, 1.33, 25.05], [-1.08, 1.89, 24.81], [-3.54, 3.33, 26.46], [-4.04, 4.83, 26.18], [-1.15, 7.16, 26.27], [-2.92, 5.78, 26.91], [-5.44, 5.14, 26.93], [-10.3, 3.92, 7.81], [-7.35, 3.25, 7.18], [-9.16, 2.15, 7.72], [-6.44, 4.22, 8.12], [-6.8, 5.78, 8.16], [-9.6, 6.98, 9.33], [-6.53, 7.54, 9.42], [-10.75, 1.23, 9.39], [-6.7, 3.62, 9.67], [-7.91, 1.24, 9.63], [-6.56, 2.06, 10.09], [-9.38, 6.64, 10.87], [-8.0, 7.35, 11.38], [-9.43, 5.08, 11.34], [-10.63, 7.45, 11.6], [-9.38, 0.93, 11.64], [-6.32, 1.91, 11.68], [-8.88, 2.87, 12.77], [-9.27, 4.43, 12.84], [-6.65, 7.08, 13.52], [-8.04, 5.11, 13.65], [-10.63, 4.67, 13.72], [-8.12, 0.29, 13.81], [-10.71, 0.74, 13.88], [-6.68, 2.7, 14.01], [-9.48, 0.06, 14.69], [-9.87, 7.25, 14.76], [-7.07, 6.43, 15.82], [-9.35, 5.32, 15.88], [-8.08, 3.1, 16.01], [-9.31, 0.69, 16.19], [-10.67, 3.02, 16.27], [-9.3, 2.23, 16.69], [-6.78, 6.52, 17.4], [-10.84, 5.73, 17.83], [-6.78, 8.06, 17.91], [-8.01, 5.65, 18.08], [-6.73, 3.43, 18.22], [-9.02, 2.32, 18.28], [-6.22, 1.5, 19.34], [-6.61, 8.68, 19.4], [-9.41, 6.04, 20.09], [-10.8, 8.01, 20.22], [-7.96, 8.45, 20.28], [-5.46, 4.08, 20.38], [-8.05, 3.64, 20.45], [-9.44, 1.67, 20.57], [-6.81, 4.29, 21.28], [-7.17, 5.86, 21.37], [-9.99, 6.34, 22.41], [-6.61, 7.86, 22.43], [-10.8, 1.32, 22.57], [-6.67, 3.65, 22.77], [-7.92, 1.32, 23.24], [-6.5, 2.15, 23.4], [-9.63, 6.5, 23.95], [-8.14, 7.01, 24.28], [-10.2, 5.2, 24.85], [-10.62, 7.74, 24.44], [-9.63, 1.15, 24.93], [-5.93, 2.16, 24.9], [-9.5, 2.94, 26.42], [-9.68, 4.53, 26.25], [-6.79, 6.92, 26.27], [-8.29, 5.22, 26.59], [-10.68, 5.06, 27.5], [-3.54, 2.13, 40.82], [-5.32, 2.13, 40.19], [-10.59, 0.68, 40.17], [-6.68, 0.68, 40.12], [-2.68, 0.68, 39.99], [-8.07, 2.13, 39.71], [-10.02, 2.14, 38.94], [-1.06, 2.14, 38.04], [-6.36, 0.68, 37.96], [-2.49, 0.68, 37.83], [-9.48, 0.68, 37.6], [-3.88, 2.14, 37.48], [-5.79, 2.14, 36.65], [-7.7, 2.14, 35.85], [-2.02, 0.68, 35.77], [-9.07, 0.68, 35.55], [-5.34, 0.68, 35.31], [-10.41, 2.14, 35.14], [-1.48, 2.14, 34.43], [-3.4, 2.14, 33.72], [-8.64, 0.7, 33.48], [-4.8, 0.69, 33.32], [-0.94, 0.69, 33.09], [-6.19, 2.15, 33.02], [-8.1, 2.15, 32.16], [-9.98, 2.13, 31.18], [-4.41, 0.7, 31.27], [-0.56, 0.68, 31.04], [-7.51, 0.71, 30.88], [-1.97, 2.12, 30.8], [-3.87, 2.11, 29.9], [-5.84, 2.16, 29.13], [-0.38, 0.6, 28.95], [-7.23, 0.74, 28.69], [-3.23, 0.61, 28.71], [-8.6, 2.21, 28.44], [-3.54, 5.05, 40.82], [-5.32, 5.05, 40.19], [-10.59, 3.59, 40.17], [-6.68, 3.59, 40.12], [-2.68, 3.59, 39.99], [-8.07, 5.05, 39.71], [-10.02, 5.05, 38.94], [-1.06, 5.05, 38.04], [-6.36, 3.59, 37.96], [-2.49, 3.6, 37.83], [-9.48, 3.59, 37.6], [-3.88, 5.06, 37.48], [-5.79, 5.05, 36.65], [-7.7, 5.05, 35.85], [-2.02, 3.6, 35.77], [-9.07, 3.6, 35.55], [-5.34, 3.6, 35.31], [-10.41, 5.05, 35.14], [-1.48, 5.06, 34.43], [-3.4, 5.06, 33.72], [-8.65, 3.59, 33.48], [-4.79, 3.6, 33.3], [-0.95, 3.59, 33.08], [-6.18, 5.05, 33.02], [-8.09, 5.06, 32.18], [-9.99, 5.04, 31.29], [-4.41, 3.6, 31.23], [-0.55, 3.58, 31.03], [-7.5, 3.62, 30.87], [-1.98, 5.04, 30.76], [-3.87, 5.0, 29.79], [-5.81, 5.06, 29.0], [-0.34, 3.64, 28.97], [-7.25, 3.64, 28.78], [-3.26, 3.43, 28.53], [-8.58, 5.15, 28.63], [-3.54, 7.96, 40.82], [-5.32, 7.96, 40.19], [-10.59, 6.51, 40.17], [-6.68, 6.51, 40.12], [-2.68, 6.51, 39.99], [-8.07, 7.97, 39.71], [-10.02, 7.97, 38.94], [-1.06, 7.97, 38.04], [-6.36, 6.51, 37.96], [-2.49, 6.51, 37.83], [-9.48, 6.51, 37.6], [-3.88, 7.97, 37.48], [-5.79, 7.97, 36.65], [-7.7, 7.97, 35.85], [-2.02, 6.51, 35.77], [-9.07, 6.51, 35.55], [-5.34, 6.51, 35.31], [-10.41, 7.97, 35.14], [-1.48, 7.97, 34.43], [-3.4, 7.97, 33.72], [-8.62, 6.51, 33.49], [-4.8, 6.51, 33.31], [-0.95, 6.51, 33.11], [-6.19, 7.97, 33.01], [-8.09, 7.98, 32.19], [-10.0, 7.99, 31.32], [-4.43, 6.47, 31.26], [-0.56, 6.51, 31.1], [-7.5, 6.52, 30.88], [-1.98, 7.96, 30.85], [-3.88, 7.97, 29.98], [-5.84, 8.04, 29.23], [-0.2, 6.5, 29.11], [-7.23, 6.61, 28.76], [-3.27, 6.54, 28.7], [-8.72, 8.11, 28.74]], "relaxed_positions_A": [[-4.88, 3.92, 7.81], [-1.93, 3.25, 7.18], [-3.74, 2.15, 7.72], [-1.02, 4.22, 8.12], [-1.37, 5.78, 8.16], [-4.18, 6.98, 9.33], [-1.11, 7.54, 9.42], [-5.33, 1.23, 9.39], [-1.27, 3.62, 9.67], [-2.48, 1.24, 9.63], [-1.14, 2.06, 10.09], [-3.95, 6.64, 10.87], [-2.57, 7.35, 11.38], [-4.01, 5.08, 11.34], [-5.2, 7.45, 11.6], [-3.96, 0.93, 11.64], [-0.9, 1.91, 11.68], [-3.46, 2.87, 12.77], [-3.85, 4.43, 12.84], [-1.22, 7.08, 13.52], [-2.62, 5.11, 13.65], [-5.21, 4.67, 13.72], [-2.7, 0.29, 13.81], [-5.29, 0.74, 13.88], [-1.26, 2.7, 14.01], [-4.05, 0.06, 14.69], [-4.44, 7.25, 14.76], [-1.64, 6.43, 15.82], [-3.93, 5.32, 15.88], [-2.65, 3.1, 16.01], [-3.88, 0.69, 16.19], [-5.24, 3.02, 16.27], [-3.88, 2.23, 16.69], [-1.36, 6.52, 17.4], [-5.42, 5.73, 17.83], [-1.35, 8.06, 17.91], [-2.58, 5.65, 18.08], [-1.31, 3.43, 18.22], [-3.59, 2.32, 18.28], [-0.79, 1.5, 19.34], [-1.18, 8.68, 19.4], [-3.98, 6.04, 20.09], [-5.38, 8.01, 20.22], [-2.54, 8.45, 20.28], [-0.03, 4.08, 20.38], [-2.62, 3.64, 20.45], [-4.01, 1.67, 20.57], [-1.39, 4.32, 21.26], [-1.78, 5.89, 21.28], [-4.35, 6.62, 22.43], [-1.27, 7.84, 22.38], [-5.49, 1.29, 22.45], [-1.27, 3.71, 22.77], [-2.67, 1.39, 22.85], [-1.28, 2.16, 23.24], [-4.05, 6.68, 24.0], [-2.62, 7.36, 24.37], [-4.13, 5.18, 24.68], [-5.17, 7.72, 24.59], [-3.96, 1.27, 25.04], [-1.05, 1.98, 24.83], [-3.83, 3.18, 26.57], [-4.18, 4.73, 26.25], [-1.16, 6.85, 26.23], [-2.96, 5.5, 27.08], [-5.5, 5.3, 26.95], [-10.3, 3.92, 7.81], [-7.35, 3.25, 7.18], [-9.16, 2.15, 7.72], [-6.44, 4.22, 8.12], [-6.8, 5.78, 8.16], [-9.6, 6.98, 9.33], [-6.53, 7.54, 9.42], [-10.75, 1.23, 9.39], [-6.7, 3.62, 9.67], [-7.91, 1.24, 9.63], [-6.56, 2.06, 10.09], [-9.38, 6.64, 10.87], [-8.0, 7.35, 11.38], [-9.43, 5.08, 11.34], [-10.63, 7.45, 11.6], [-9.38, 0.93, 11.64], [-6.32, 1.91, 11.68], [-8.88, 2.87, 12.77], [-9.27, 4.43, 12.84], [-6.65, 7.08, 13.52], [-8.04, 5.11, 13.65], [-10.63, 4.67, 13.72], [-8.12, 0.29, 13.81], [-10.71, 0.74, 13.88], [-6.68, 2.7, 14.01], [-9.48, 0.06, 14.69], [-9.87, 7.25, 14.76], [-7.07, 6.43, 15.82], [-9.35, 5.32, 15.88], [-8.08, 3.1, 16.01], [-9.31, 0.69, 16.19], [-10.67, 3.02, 16.27], [-9.3, 2.23, 16.69], [-6.78, 6.52, 17.4], [-10.84, 5.73, 17.83], [-6.78, 8.06, 17.91], [-8.01, 5.65, 18.08], [-6.73, 3.43, 18.22], [-9.02, 2.32, 18.28], [-6.22, 1.5, 19.34], [-6.61, 8.68, 19.4], [-9.41, 6.04, 20.09], [-10.8, 8.01, 20.22], [-7.96, 8.45, 20.28], [-5.46, 4.08, 20.38], [-8.05, 3.64, 20.45], [-9.44, 1.67, 20.57], [-6.81, 4.3, 21.28], [-7.19, 5.87, 21.34], [-9.95, 6.46, 22.4], [-6.61, 7.83, 22.42], [-10.89, 1.34, 22.53], [-6.67, 3.67, 22.79], [-8.04, 1.37, 23.05], [-6.61, 2.12, 23.32], [-9.59, 6.6, 23.95], [-8.12, 7.17, 24.26], [-10.07, 5.23, 24.79], [-10.65, 7.75, 24.5], [-9.66, 1.22, 24.91], [-6.14, 1.98, 24.86], [-9.27, 3.02, 26.36], [-9.51, 4.6, 26.21], [-6.75, 7.16, 26.32], [-8.2, 5.41, 26.57], [-10.58, 5.07, 27.41], [-3.64, 2.47, 40.84], [-5.42, 2.47, 40.2], [-10.69, 1.02, 40.19], [-6.78, 1.02, 40.13], [-2.78, 1.02, 40.0], [-8.17, 2.47, 39.73], [-10.12, 2.48, 38.96], [-1.16, 2.48, 38.05], [-6.46, 1.02, 37.98], [-2.59, 1.02, 37.85], [-9.58, 1.02, 37.61], [-3.98, 2.48, 37.5], [-5.89, 2.48, 36.66], [-7.8, 2.48, 35.87], [-2.12, 1.02, 35.78], [-9.17, 1.02, 35.57], [-5.44, 1.02, 35.33], [-10.51, 2.48, 35.15], [-1.58, 2.48, 34.44], [-3.5, 2.48, 33.73], [-8.68, 1.03, 33.51], [-4.86, 1.03, 33.32], [-1.06, 1.03, 33.11], [-6.24, 2.48, 32.98], [-8.16, 2.49, 32.19], [-10.05, 2.46, 31.31], [-4.39, 1.04, 31.28], [-0.59, 1.02, 31.06], [-7.59, 1.03, 30.89], [-1.97, 2.48, 30.75], [-3.88, 2.48, 29.87], [-5.88, 2.48, 29.22], [-0.3, 0.88, 29.0], [-7.24, 1.06, 28.73], [-3.3, 0.97, 28.7], [-8.57, 2.46, 28.38], [-3.64, 5.39, 40.84], [-5.42, 5.39, 40.2], [-10.69, 3.93, 40.19], [-6.78, 3.93, 40.13], [-2.78, 3.93, 40.0], [-8.17, 5.39, 39.73], [-10.12, 5.39, 38.96], [-1.16, 5.39, 38.05], [-6.46, 3.93, 37.98], [-2.59, 3.94, 37.85], [-9.58, 3.93, 37.61], [-3.98, 5.4, 37.5], [-5.89, 5.39, 36.66], [-7.8, 5.39, 35.87], [-2.12, 3.94, 35.78], [-9.17, 3.94, 35.57], [-5.44, 3.94, 35.33], [-10.51, 5.39, 35.15], [-1.58, 5.4, 34.44], [-3.5, 5.4, 33.73], [-8.68, 3.93, 33.51], [-4.86, 3.94, 33.31], [-1.05, 3.93, 33.11], [-6.24, 5.39, 32.99], [-8.14, 5.39, 32.2], [-10.05, 5.39, 31.39], [-4.4, 3.94, 31.25], [-0.58, 3.93, 31.09], [-7.62, 3.94, 30.85], [-1.98, 5.39, 30.81], [-3.89, 5.38, 29.87], [-5.86, 5.4, 29.07], [-0.26, 4.0, 29.08], [-7.27, 3.93, 28.78], [-3.22, 3.95, 28.65], [-8.61, 5.48, 28.59], [-3.64, 8.3, 40.84], [-5.42, 8.3, 40.2], [-10.69, 6.85, 40.19], [-6.78, 6.85, 40.13], [-2.78, 6.85, 40.0], [-8.17, 8.31, 39.73], [-10.12, 8.31, 38.96], [-1.16, 8.31, 38.05], [-6.46, 6.85, 37.98], [-2.59, 6.85, 37.85], [-9.58, 6.85, 37.61], [-3.98, 8.31, 37.5], [-5.89, 8.31, 36.66], [-7.8, 8.31, 35.87], [-2.12, 6.85, 35.78], [-9.17, 6.85, 35.57], [-5.44, 6.85, 35.33], [-10.51, 8.31, 35.15], [-1.58, 8.31, 34.44], [-3.5, 8.31, 33.73], [-8.66, 6.85, 33.52], [-4.86, 6.85, 33.31], [-1.06, 6.85, 33.13], [-6.23, 8.31, 32.98], [-8.14, 8.32, 32.21], [-10.06, 8.32, 31.4], [-4.41, 6.83, 31.26], [-0.6, 6.85, 31.15], [-7.6, 6.86, 30.88], [-1.98, 8.31, 30.82], [-3.88, 8.32, 29.96], [-5.85, 8.36, 29.24], [-0.18, 6.85, 29.18], [-7.24, 6.92, 28.76], [-3.3, 6.87, 28.68], [-8.69, 8.38, 28.73]], "largest_force_eV_per_A": 0.034}, "notes_on_the_results": {"warnings": ["Alone, the slab of La₂Si₂O₇ has rearranged, moving an atom of La by 2.6 Å. Its bare levels are that slab's, and the work is measured against it."]}, "run_times": ["structure search with the learned potential PET-MAD and D3 (240 atoms): 1,394 s on 16 vCPUs (AMD EPYC).", "r²SCAN+rVV10 potentials and edges of a bulk crystal in our DFT code (44 atoms): 11 s on 16 vCPUs (AMD EPYC).", "HSE06 band edges of a bulk crystal in our DFT code (44 atoms): 19 s on 60 vCPUs (AMD EPYC).", "r²SCAN+rVV10 relaxation of a slab in our DFT code, 8 runs (108 to 240 atoms): 109 to 2,479 s each on 16 vCPUs (AMD EPYC, Intel Xeon).", "r²SCAN+rVV10 single point of a slab in our DFT code, 3 runs (240 atoms): 344 to 548 s each on 60 vCPUs (Intel Xeon).", "r²SCAN+rVV10 single point of a slab in our DFT code, 4 runs (108 to 132 atoms): 128 to 186 s each on 16 vCPUs (AMD EPYC)."]}